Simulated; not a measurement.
{"property": "nucleation of a metal on a surface: a small cluster, flat against heaped", "metal": "Pd", "atoms": 2, "substrate": "hydroxylated α-Al₂O₃(0001), with 15.3 bridging OH per nm²", "series": ["Pd clusters on hydroxylated α-Al₂O₃(0001), with 15.3 bridging OH per nm², by the number of atoms", "Clusters of 2 atoms on hydroxylated α-Al₂O₃(0001), with 15.3 bridging OH per nm², by the metal", "Clusters of 2 Pd atoms, by the substrate"], "slab": "The slab was cut from the bulk crystal, with 4 Al–O₃–Al layers, of which the lowest is held. Each outer Al was replaced by three H. Its back is bare and relaxed. Its cell has 154 atoms.", "method": "Plane-wave PAW DFT, with a dipole correction, a 2×2 k-mesh and 0.03 eV of Gaussian smearing, from which the energies are extrapolated to none. r²SCAN+rVV10 (cutoff 570 eV) chose the structures. PBEsol (510 eV) and rev-vdW-DF2 (510 eV) relaxed those again wherever they give a value, with no wider search. All are on r²SCAN+rVV10's lattice. HSE06+D3(BJ) (510 eV) gives single points on r²SCAN+rVV10's structures. In the DFT code each final energy had a search for lower electronic states with collinear spins, which doesn't try every magnetic order. There is no spin–orbit, zero-point or thermal term, and no vibrations were calculated. The free atom is in each method's lowest state, which needn't be the real atom's.", "search": "The learned potentials PET-MAD-S v1.6.0 and PET-OMat-S v1.0.0 (with D3) and a third one relaxed 350 random, grown and altered starts, and any that split or came within 4.3 Å of its periodic image was dropped. r²SCAN+rVV10 at 450 eV on a 1×1 k-mesh shifted off Γ began to relax 13 of their low structures, and went on with 6, of which 3 had the full settings. A potential also chose some of the relaxations' steps, but every structure here ends on DFT's own forces (at most 0.06 eV/Å, or 0.08 in the other relaxed methods).", "definitions": "A cluster is heaped if an atom sits on top of others, or stands over 1.2 Å above one and clearly further from the slab, so an upright one counts. Any other is called flat, and can be tilted, puckered or even three-dimensional. Either may be a saddle. One under which a bond of the slab has parted counts apart, as reacted. Reactions, alloying and defects weren't searched for. But for their difference, the energies are of the lower of flat and heaped, and a positive binding is a gain.", "known_errors": "This method missed our own marks against measurements. In r²SCAN+rVV10, dimers' binding on metals had a median error of 47% (0.09 eV; always guessing the measured median gives 34%), too strong in 6 of 14, with the right sign in 10 of 11 changes over 0.1 eV. Lone atoms' binding, nearly all on metals, had a median error of 26% (0.53 eV; always guessing the measured median gives 15%), too strong in 21 of 26, with the right sign in 48 of 62 changes over 0.1 eV. Whether the flat cluster of six is the lower gave the observed wetting in 50 of 59 pairs, and wrongly said 'wets' in 9 and 'does not wet' in 0, while guessing that metals alone are wetted gets 50. No nitride, silica or passivated face was among these. A search of twice the effort from another seed, on 25 random pairs of this sort, ended over 0.1 eV lower for 8 of 129 structures and as much higher for 1 (by at most 1.2 eV, or 11% of that one's binding against free atoms). It found 6 forms that the first hadn't, and missed 3. With a denser mesh (and a metal one layer thicker) or a wider sheet, the binding per atom of 12 clusters of four against free atoms moved by at most 0.09 eV (2%). Heaped less flat moved by at most 0.11 eV (10% of its mean size), but for one case whose new search missed the lowest heap, by 2.0 eV.", "doubts": ["Bulk Pd is magnetic in r²SCAN+rVV10, which the real metal isn't.", "Some of these results are doubtful; see the notes after them."], "energies_eV": {"heaped less flat, for the whole cluster (positive if flat is lower)": {"r²SCAN+rVV10": 0.19, "PBEsol": 0.24, "rev-vdW-DF2": 0.18, "HSE06+D3(BJ)": 0.08}, "binding per atom, against lone adatoms": {"r²SCAN+rVV10": 0.16, "PBEsol": 0.14, "rev-vdW-DF2": 0.08, "HSE06+D3(BJ)": 0.02}, "binding of the last atom, against a lone adatom": {"r²SCAN+rVV10": 0.32, "PBEsol": 0.29, "rev-vdW-DF2": 0.15, "HSE06+D3(BJ)": 0.03}, "energy per atom over the bulk metal": {"r²SCAN+rVV10": 2.9, "PBEsol": 2.97, "rev-vdW-DF2": 2.73}, "binding per atom, against free atoms": {"r²SCAN+rVV10": 1.54, "PBEsol": 1.47, "rev-vdW-DF2": 1.29, "HSE06+D3(BJ)": 1.12}}, "agreement_on_the_sign": {"heaped less flat, for the whole cluster (positive if flat is lower)": "all 4 methods agree", "binding per atom, against lone adatoms": "too close to tell, as a value is within 0.04 eV of zero"}, "structures_in_r²SCAN+rVV10": {"surface_cell_ang": [[12.58, 0.0], [-6.29, 10.89]], "flat": {"shape": "a line", "raised_atoms": 0, "distances_between_neighbours_ang": [2.49], "each_atom's_nearest_in_the_slab_ang": ["H 2.21, O 2.33, H 2.36", "O 2.20, H 2.50"], "heights_over_the_clean_slab's_highest_atom_but_H_ang": [2.17, 2.15], "largest_move_of_a_slab_atom_but_H_ang": 0.15, "bader_charge_e": -0.06, "atoms'_Hirshfeld_moments_muB": [-0.9, -0.9], "moment_of_the_cell_muB": -2.0, "highest_filled_and_lowest_empty_level_on_the_mesh_from_the_vacuum_eV": [-4.15, -3.45], "binding_within_the_cluster_lifted_off_and_frozen_eV": 1.57, "binding_of_that_frozen_cluster_to_the_slab_eV": 1.51, "distance_to_its_periodic_image_ang": 10.5, "atoms_from_its_middle_ang": ["Pd 1.08 0.62 0.01", "Pd -1.08 -0.62 -0.01"], "nearest_slab_atoms_ang": ["O -1.03 -0.51 -2.21", "H 0.15 2.13 -1.31", "O 1.90 -0.07 -2.07", "H 2.49 -0.56 -1.47", "H -0.33 0.16 -2.26", "H -2.33 1.23 -1.32", "H -3.50 -0.61 -1.32", "H 0.95 -2.14 -1.31", "O -0.02 2.12 -2.26", "H -1.39 -3.43 -1.33", "O 2.53 2.58 -2.15", "O -3.61 -0.96 -2.21"]}, "heaped": {"shape": "a line", "raised_atoms": 1, "distances_between_neighbours_ang": [2.44], "each_atom's_nearest_in_the_slab_ang": ["H 3.51", "O 2.22, H 2.28, H 2.47"], "heights_over_the_clean_slab's_highest_atom_but_H_ang": [3.98, 1.95], "largest_move_of_a_slab_atom_but_H_ang": 0.06, "bader_charge_e": -0.06, "atoms'_Hirshfeld_moments_muB": [1.0, 0.8], "moment_of_the_cell_muB": 2.0, "highest_filled_and_lowest_empty_level_on_the_mesh_from_the_vacuum_eV": [-4.43, -3.61], "binding_within_the_cluster_lifted_off_and_frozen_eV": 1.58, "binding_of_that_frozen_cluster_to_the_slab_eV": 1.31, "distance_to_its_periodic_image_ang": 11.4, "atoms_from_its_middle_ang": ["Pd -0.38 -0.56 1.02", "Pd 0.38 0.55 -1.02"], "nearest_slab_atoms_ang": ["O 0.97 1.39 -2.99", "H -1.52 1.20 -2.11", "H 0.66 -1.62 -2.16", "O 0.23 -1.25 -2.95", "H 1.72 2.01 -2.96", "O -1.62 0.94 -3.04", "H -0.39 3.12 -2.13", "H 3.01 -0.40 -2.12", "Al 1.36 -0.16 -3.91"]}}, "states_in_HSE06+D3(BJ)": {"flat": {"moment_of_the_cell_muB": -2.0, "highest_filled_and_lowest_empty_level_on_the_mesh_from_the_vacuum_eV": [-4.13, -2.71]}, "heaped": {"moment_of_the_cell_muB": 2.0, "highest_filled_and_lowest_empty_level_on_the_mesh_from_the_vacuum_eV": [-4.6, -3.05]}, "clean slab": {"band_edges_from_the_vacuum_on_a_3x3_mesh_through_Gamma_eV": [-6.32, -0.63]}, "D3's_part_of_heaped_less_flat_which_can_jump_with_coordination_eV": 0.2}, "lone_adatom": {"binding_against_the_free_atom_eV": {"r²SCAN+rVV10": 1.38, "PBEsol": 1.33, "rev-vdW-DF2": 1.22, "HSE06+D3(BJ)": 1.1}, "in_r²SCAN+rVV10": {"each_atom's_nearest_in_the_slab_ang": ["O 2.10, H 2.29, H 2.34"], "heights_over_the_clean_slab's_highest_atom_but_H_ang": [2.05], "largest_move_of_a_slab_atom_but_H_ang": 0.06, "bader_charge_e": -0.04, "atoms'_Hirshfeld_moments_muB": [0.0], "moment_of_the_cell_muB": 0.0, "highest_filled_and_lowest_empty_level_on_the_mesh_from_the_vacuum_eV": [-4.02, -2.22]}}, "free_atom's_unpaired_electrons": {"r²SCAN+rVV10": 0.0, "PBEsol": 0.0, "rev-vdW-DF2": 0.0, "HSE06+D3(BJ)": 0.0}, "bulk_metal_cohesive_energy_eV": {"r²SCAN+rVV10": 4.44, "PBEsol": 4.44, "rev-vdW-DF2": 4.02}, "clean_slab_in_r²SCAN+rVV10": {"band_edges_from_the_vacuum_on_a_3x3_mesh_through_Gamma_eV": [-5.57, -0.57]}, "notes_on_the_results": {"doubts": ["The program questioned the state or energy of the lone adatom in HSE06+D3(BJ) (dispersion_reference_change)."]}, "run_times": ["relaxations with a learned potential, and not DFT, 6 runs (155 to 156 atoms): 1 to 14 s each on one shared H100.", "search for a cluster's structures on the learned potential PET-MAD-S v1.6.0, 2 runs (155 to 156 atoms): 388 to 744 s each on 8 vCPUs (AMD EPYC, Intel Xeon).", "search for a cluster's structures on the learned potential PET-OMat-S v1.0.0, 2 runs (155 to 156 atoms): 1,009 to 1,606 s each on 8 vCPUs (AMD EPYC).", "r²SCAN+rVV10 points of a first look at a cluster, in the DFT code, 7 runs (155 to 156 atoms): 112 to 343 s each on 8 vCPUs (AMD EPYC, AMD EPYC 9755).", "r²SCAN+rVV10 points of a first look at a cluster (first steps chosen on PET-MAD-S v1.6.0, corrected to them), in the DFT code, 5 runs (155 to 156 atoms): 177 to 373 s each on 8 vCPUs (AMD EPYC 9755, Intel Xeon).", "r²SCAN+rVV10 points of a first look at a cluster (first steps chosen on PET-OMat-S v1.0.0, corrected to them), in the DFT code, 7 runs (155 to 156 atoms): 140 to 664 s each on 8 vCPUs (AMD EPYC, AMD EPYC 9755, Intel Xeon).", "r²SCAN+rVV10 points that relax a cluster (first steps chosen on PET-MAD-S v1.6.0, corrected to them), in the DFT code, 4 runs (155 to 156 atoms): 98 to 155 s each on 8 vCPUs (AMD EPYC, AMD EPYC 9755, Intel Xeon).", "r²SCAN+rVV10 points that relax a cluster, in the DFT code, 3 runs (155 to 156 atoms): 39 to 151 s each on 8 vCPUs (AMD EPYC, AMD EPYC 9755).", "r²SCAN+rVV10 points that relax a cluster (first steps chosen on PET-OMat-S v1.0.0, corrected to them), in the DFT code, 3 runs (155 to 156 atoms): 118 to 1,672 s each on 8 vCPUs (AMD EPYC 9755, Intel Xeon).", "r²SCAN+rVV10 points that relax a cluster, with the search for lower states (first steps chosen on PET-MAD-S v1.6.0, corrected to them), in the DFT code, 3 runs (155 to 156 atoms): 546 to 2,605 s each on 16 vCPUs (AMD EPYC, Intel Xeon).", "r²SCAN+rVV10 points that relax a cluster, with the search for lower states, in the DFT code, 2 runs (155 to 156 atoms): 723 to 759 s each on 16 vCPUs (AMD EPYC, AMD EPYC 9755).", "PBEsol points that relax a cluster, with the search for lower states (first steps chosen on PET-MAD-S v1.6.0, corrected to them), in the DFT code, 2 runs (155 to 156 atoms): 360 to 530 s each on 16 vCPUs (AMD EPYC, Intel Xeon Platinum 8488C).", "rev-vdW-DF2 points that relax a cluster, with the search for lower states (first steps chosen on PET-MAD-S v1.6.0, corrected to them), in the DFT code, 2 runs (155 to 156 atoms): 370 to 548 s each on 16 vCPUs (AMD EPYC 9755, Intel Xeon).", "HSE06+D3(BJ) single point of a cluster on its slab, with the search for lower states, in the DFT code, 3 runs (155 to 156 atoms): 1,578 to 4,188 s each on 32 vCPUs (AMD EPYC, AMD EPYC 9755, Intel Xeon).", "r²SCAN+rVV10 single points of a cluster lifted off its slab, with the search for lower states, in the DFT code, 2 runs (2 atoms): 72 to 97 s each on 8 vCPUs (AMD EPYC 9755).", "PBEsol points that relax a cluster, with the search for lower states, in the DFT code (156 atoms): 936 s on 16 vCPUs (Intel Xeon).", "rev-vdW-DF2 points that relax a cluster, with the search for lower states, in the DFT code (156 atoms): 502 s on 16 vCPUs (Intel Xeon).", "r²SCAN+rVV10 relaxation of a clean slab (154 atoms): 156 s on 16 vCPUs (AMD EPYC).", "test of whether clusters break a slab's bonds, on the learned potential PET-MAD-S v1.6.0 (158 atoms): 326 s on 4 vCPUs (Intel Xeon).", "test of whether clusters break a slab's bonds, on the learned potential PET-OMat-S v1.0.0 (158 atoms): 353 s on 4 vCPUs (Intel Xeon).", "drawing of a cluster's random starts, 14 runs (155 to 160 atoms): 2 to 4 s each on 4 vCPUs (AMD EPYC, Intel Xeon).", "PBEsol relaxation of a clean slab, 2 runs (154 atoms): 37 to 89 s each on 16 vCPUs (AMD EPYC).", "rev-vdW-DF2 relaxation of a clean slab, 2 runs (154 atoms): 47 to 117 s each on 16 vCPUs (AMD EPYC).", "r²SCAN+rVV10 single point of a clean slab, with the search for lower states, in the DFT code (154 atoms): 119 s on 16 vCPUs (AMD EPYC).", "r²SCAN+rVV10 states of a free atom in the DFT code (1 atoms): 141 s on 8 vCPUs (AMD EPYC).", "r²SCAN+rVV10 relaxation of a bulk metal in the DFT code (1 atoms): 12 s on 8 vCPUs (AMD EPYC).", "r²SCAN+rVV10 single point of a clean slab, for its band edges, in the DFT code (154 atoms): 10 s on one H200.", "PBEsol single point of a clean slab, with the search for lower states, in the DFT code (154 atoms): 77 s on 16 vCPUs (AMD EPYC).", "PBEsol states of a free atom in the DFT code (1 atoms): 21 s on 8 vCPUs (AMD EPYC).", "PBEsol relaxation of a bulk metal in the DFT code (1 atoms): 9 s on 8 vCPUs (AMD EPYC).", "rev-vdW-DF2 single point of a clean slab, with the search for lower states, in the DFT code (154 atoms): 87 s on 16 vCPUs (AMD EPYC).", "rev-vdW-DF2 states of a free atom in the DFT code (1 atoms): 38 s on 8 vCPUs (AMD EPYC).", "rev-vdW-DF2 relaxation of a bulk metal in the DFT code (1 atoms): 10 s on 8 vCPUs (AMD EPYC).", "HSE06+D3(BJ) single point of a clean slab, with the search for lower states, in the DFT code (154 atoms): 43 s on one H200.", "HSE06+D3(BJ) states of a free atom in the DFT code (1 atoms): 50 s on 8 vCPUs (Intel Xeon).", "HSE06+D3(BJ) single point of a clean slab, for its band edges, in the DFT code (154 atoms): 13 s on one H100."]}